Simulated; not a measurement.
{"formula": "Mg3Ge2", "space_group": "P4_32_12", "property": "plasma frequency and Fermi velocity", "method": {"name": "r²SCAN", "program": "The DFT code and BoltzTraP2 26.3.1", "known_error": "In our tests on 28 metals, its plasma frequencies missed the measured ones by 13% in the median and were mostly too high, most of all in the magnets Fe and FeSn, at 1.7 and 2.6 times the measured."}, "notes": ["BoltzTraP2 interpolated the bands from 360 irreducible k-points. The sums over the Fermi surface are at 300 K, without spin–orbit coupling. The plasma frequency is Drude's, unscreened. All electrons are taken to have one mean free path λ, which isn't calculated. Correlations that make electrons heavier are left out."], "structure": {"cell": {"a": 5.34, "c": 13.764}, "sites": [["Mg", "4a", 0.1329, 0.1329, 0], ["Mg", "8b", 0.0988, 0.3737, 0.3847], ["Ge", "8b", 0.1061, 0.1804, 0.8023]], "relaxed_in": "r²SCAN", "starting_structure": "a guess, made by putting other elements into a known structure and scaling its cell"}, "values": {"plasma_frequency_eV": 3.04, "rms_fermi_velocity_1e5_m_per_s": 5.23, "resistivity_times_mean_free_path_1e-16_ohm_m2": 30.8, "lowest_plasma_frequency_eV": 2.97, "highest_plasma_frequency_eV": 3.07, "resistivity_times_mean_free_path_along_best_axis_1e-16_ohm_m2": 29.4, "resistivity_times_mean_free_path_along_worst_axis_1e-16_ohm_m2": 34.2}, "ground_state": {"method": "r²SCAN", "program": "dft", "energy_above_hull_meV_per_atom": 184, "magnetic_order": "none"}, "notes_on_the_results": {"notes": ["The plasma frequency is 3.07 eV in the ab plane and 2.97 along c, with a root mean square of 3.04. On their own k-mesh, these sums have 0.25 states per eV and atom at the Fermi level.", "The resistivity times λ is 29.4 × 10⁻¹⁶ Ω m² in the ab plane and 34.2 along c, with a harmonic mean of 30.8."]}, "run_times": {"this_property": ["r²SCAN single point with band energies, 7 runs (20 atoms, 128 k-points): from 17 s (bands at 30 k-points) to 73 s (bands at 360 k-points) on 16 vCPUs (AMD EPYC), summing to 6.0 min.", "BoltzTraP2, band interpolation and Boltzmann transport, 4 runs (20 atoms, 8 bands): from 3 s (147 irreducible k-points) to 6 s (360 irreducible k-points) on 4 vCPUs (AMD EPYC), summing to 18 s.", "Together these used 96 vCPU-minutes."]}}